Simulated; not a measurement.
{"material": "Pmmn RuB₂(110) on R-3m RbHoO₂(10-11)", "family": "metals on semiconductors and insulators", "design": {"substrate": "RbHoO2", "film": "RuB2", "fit": 1}, "method": "One abrupt interface between two stoichiometric slabs in vacuum, at 0 K, with the film strained to the substrate. Indices are on the axes of each space group's standard setting. Each crystal was relaxed beforehand in r²SCAN+rVV10 in VASP. The learned potential PET-MAD ranked its faces and endings, and with D3 chose the arrangement, and but for magnetic metals and some other magnets set the film's thinning and inner displacements and each slab's far face, which DFT holds as they are. r²SCAN+rVV10 in our DFT code (PAW, 480 eV, dipole correction) relaxed up to 6 Å on each side of the interface, and the same atoms of each slab alone, for up to three pairs of endings. The values are those of the pair with the highest work of separation less the cost of its two cuts, which is the potential's less what the bare slabs gain in DFT. Band edges are those of the unstrained bulk crystals in HSE06, plus any spin–orbit shift from r²SCAN in VASP, lined up by the atoms' potentials in each slab's middle, and followed to the interface along any field there.", "check_against_measurements": {"summary": "The barriers were compared with published measurements on 249 pairs, whatever face was measured and with a pair's two barriers related by its measured gap, and were 0.45 eV off for electrons and 0.53 for holes (root mean square), with the largest misses on wide gaps. Their differences between two substrates under one metal beat predicting none, though for electrons only narrowly without the gaps of over 5 eV, but those between two metals on one substrate didn't: they were 0.44 eV off against 0.38, though 70% of those measured at 0.2 eV or more had the right sign. The works were compared with those of 62 pairs, mostly from liquid drops on ceramics or glass and then raised by 28% (the median by which the solid metals' calculated surface energies exceed their liquids' measured surface tensions), and were 0.76 J/m² too high on average, most of all on nitrides, SiC and diamond, and their differences were worse than predicting none (1.04 against 0.54 J/m²). The dipole is unchecked. Where two metals' barriers were calculated to differ by 0.65 eV or more, the measured difference was typically a third of that, so a ranking of metals is the calculation's, and may not hold in real contacts. The 25 electron barriers that were calculated at 0.6 eV or less, with 1.5 eV or more for holes, were 0.5 eV too low on average. About a fifth of the library was added after this comparison: most of its magnets, ordered alloys and semimetals, every crystal of over 24 atoms, and those with Pr, Nd or a noble gas. Eleven electron barriers with those metals, seven of them Cr's, were then 0.77 eV off, or 0.43 without Cr on BN, which was 2.2 eV too low. Three more were stopped unfinished.", "properties": {"electron barrier": {"bar": "missed, with an error in a change of substrate of 0.63 eV, against a bar of 0.40 and 1.31 for predicting no change", "least_change_taken_as_resolved": "0.65 eV"}, "hole barrier": {"bar": "missed, with an error in a change of substrate of 0.80 eV, against a bar of 0.40 and 1.71 for predicting no change", "least_change_taken_as_resolved": "0.8 eV"}}, "failed": {"a barrier's change between two metals on one substrate": "an error of 0.44 eV, against a bar of 0.40 and 0.38 for predicting no change", "work of separation": "an error in a change of 1.04 J/m², against a bar of 0.45 and 0.54 for predicting no change"}}, "known_limit": "Against measurements of liquid metals on crystals with a gap, this method's works of separation did worse than predicting no change. They are those of ideal, clean faces, and can be many times the measured ones, above all on diamond, SiC and nitrides. Where our DFT code holds a lanthanide's 4f shell in the core, it uses pslibrary's PAW files with an added f projector. That projector was set by agreement with VASP, so a repeat in VASP isn't wholly independent.", "warnings": ["The 4f electrons of Ho are held in the core, as for a trivalent atom, by pslibrary's PAW files with an added f projector that was set by agreement with VASP.", "Nothing tests how far the two crystals would react in time, or whether this interface could be grown. Other faces, endings or oxygen contents can give very different values."], "caution": "Some of these results are doubtful; see the notes after them.", "substrate": {"formula": "RbHoO2", "space_group": "R-3m", "lattice_lengths_A": [3.446, 3.446, 19.424], "face": "(10-11)", "cells_in_the_ending": 2, "outer_planes_before_relaxing": "Rb, O₂ at 0.7 Å, Ho₂ at 1.5 Å, O₂ at 2.3 Å", "on_the_relaxed_bare_face": "each element's outermost atom lies at a depth of 0.0 Å for Rb, 1.4 Å for O and 2.2 Å for Ho", "hse06_gap_eV": 5.06, "r2scan_rvv10_gap_without_spin_orbit_coupling_eV": 4.07, "spin_orbit_coupling_included": true, "bare_ionisation_energy_eV": 3.98, "bare_electron_affinity_eV": -1.09}, "film": {"formula": "RuB2", "space_group": "Pmmn", "lattice_lengths_A": [2.861, 4.645, 4.038], "face": "(110)", "cells_in_the_ending": 1, "outer_planes_before_relaxing": "B₂, Ru₂ at 0.5 Å, B₂ at 1.0 Å, B₂ at 2.4 Å", "on_the_relaxed_bare_face": "each element's outermost atom lies at a depth of 0.0 Å for B and 0.4 Å for Ru", "note": "The lattice lengths are the unstrained crystal's, and the bare levels the strained film's.", "bare_work_function_eV": 5.31}, "fit": "2 cells of RuB₂(110) on 2 of RbHoO₂(10-11), with [1-1-1] along [01-1-1], in 45.1 Å² and 116 atoms; the film is strained by +3.5% and −1.0% in the plane and −0.5% along its normal", "values": {"electron_barrier_eV": 3.59, "hole_barrier_eV": 1.48, "work_of_separation_J_per_m2": 0.31, "shortest_distance_across_A": 3.09, "interface_dipole_eV": 2.81}, "standard_errors": {}, "definitions": {"electron_barrier_eV": "The substrate's conduction edge less the Fermi level.", "hole_barrier_eV": "The Fermi level less the substrate's valence edge.", "work_of_separation_J_per_m2": "The energy to part the interface into two relaxed slabs, with the film still strained.", "shortest_distance_across_A": "The shortest distance between an atom of the substrate and one of the film.", "interface_dipole_eV": "How far joining raises the film's levels against the substrate's, from where a common vacuum level puts them."}, "search": ["the learned potential PET-MAD, with D3's dispersion, relaxed 32 placings, and has a work of separation of 0.43 J/m² for this one", "RbHoO₂(10-11) is made neutral by a partly filled outer plane, and ends, before relaxing and in 2 cells of its face, in Rb, O₂ at 0.7 Å, Ho₂ at 1.5 Å, O₂ at 2.3 Å", "RuB₂ ends, before relaxing and in one cell of its face, in B₂, Ru₂ at 0.5 Å, B₂ at 1.0 Å, B₂ at 2.4 Å", "the potential has no spin, and was given Y in place of Ho"], "other_endings": [], "bonding": "shortest distance across 3.09 Å (B–Rb, the film's atom first); contacts within 1.17 times their covalent radii and 0.7 Å of both atoms' shortest: B–Rb 6.6 per nm² at 3.09–3.32 Å, Ru–Rb 4.4 per nm² at 3.29–3.71 Å", "structure": {"cell_A": [[-1.723, 6.551, 0.0], [-6.891, 0.0, 0.0], [0.0, 0.0, 48.0]], "symbols": "Rb O O Ho Ho O O Rb Rb O O Ho Ho O O Rb Rb O O Ho Ho O O Rb Rb O O Ho Ho O O Rb Rb O O Ho Ho O O Rb Rb O O Ho Ho O O Rb Rb O O Ho Ho O O Rb B B Ru Ru B B B B Ru Ru B B B B Ru Ru B B B B Ru Ru B B B B Ru Ru B B B B Ru Ru B B B B Ru Ru B B B B Ru Ru B B B B Ru Ru B B B B Ru Ru B B", "substrate_atoms": 56, "positions_from_the_learned_potential_A": [[-6.89, 4.53, 6.81], [-5.23, 5.76, 8.5], [-1.66, 5.8, 8.48], [-1.73, 0.21, 9.37], [-5.16, 0.32, 9.45], [-6.92, 1.62, 10.15], [-3.42, 1.61, 10.17], [-5.16, 3.8, 10.54], [-1.73, 3.79, 10.49], [-3.44, 6.04, 11.44], [-6.89, 6.06, 11.48], [-6.9, 0.82, 12.29], [-3.44, 0.82, 12.29], [-5.17, 2.07, 13.1], [-1.72, 2.07, 13.11], [-3.45, 4.29, 13.77], [-6.89, 4.29, 13.77], [-1.72, 6.51, 14.43], [-5.17, 6.51, 14.43], [-5.17, 1.24, 15.25], [-1.72, 1.24, 15.25], [-3.45, 2.51, 16.06], [-6.89, 2.51, 16.06], [-1.72, 4.74, 16.72], [-5.17, 4.74, 16.72], [-5.17, 0.41, 17.38], [-1.72, 0.41, 17.38], [-3.45, 1.69, 18.19], [-6.89, 1.69, 18.19], [-1.72, 2.97, 19.0], [-5.17, 2.97, 19.0], [-6.89, 5.19, 19.67], [-3.45, 5.19, 19.67], [-3.45, 0.87, 20.33], [-6.89, 0.87, 20.33], [-1.72, 2.14, 21.14], [-5.17, 2.14, 21.14], [-6.89, 3.42, 21.95], [-3.45, 3.42, 21.95], [-5.17, 5.64, 22.62], [-1.72, 5.64, 22.62], [-1.73, 1.3, 23.26], [-5.17, 1.3, 23.27], [-6.9, 2.58, 24.13], [-3.44, 2.56, 24.13], [-5.17, 3.85, 24.91], [-1.73, 3.88, 24.91], [-3.37, 6.14, 25.67], [-6.96, 6.14, 25.69], [-6.92, 1.79, 26.23], [-3.44, 1.74, 26.26], [-5.19, 3.1, 27.02], [-1.72, 3.21, 27.05], [-3.49, 4.27, 27.7], [-6.86, 4.3, 27.72], [-5.08, 6.33, 28.4], [-2.83, 2.82, 41.19], [-4.25, 5.42, 41.18], [-7.8, 3.93, 40.82], [-4.82, 3.29, 40.83], [-2.97, 4.44, 40.57], [-5.86, 5.13, 40.57], [-3.98, 3.73, 38.94], [-1.12, 3.0, 38.93], [-2.15, 4.86, 38.43], [-6.06, 4.23, 38.43], [-4.22, 5.34, 37.99], [-2.76, 2.8, 37.99], [-5.18, 4.63, 36.52], [-2.33, 3.9, 36.52], [-3.34, 5.76, 36.05], [-2.95, 1.85, 36.05], [-1.11, 2.98, 35.58], [-3.96, 3.71, 35.58], [-2.08, 2.27, 34.1], [-3.52, 4.8, 34.1], [-2.81, 0.1, 33.66], [-4.14, 2.76, 33.67], [-2.3, 3.88, 33.16], [-5.17, 4.6, 33.17], [-3.33, 3.17, 31.49], [-4.75, 5.75, 31.53], [-1.49, 4.3, 31.22], [-5.41, 3.66, 31.26], [-3.48, 4.79, 30.91], [-2.06, 2.18, 30.91], [-7.14, 6.09, 41.19], [-6.83, 2.14, 41.18], [-3.49, 0.66, 40.82], [-0.51, 0.02, 40.83], [-5.55, 1.17, 40.57], [-1.56, 1.85, 40.57], [-6.57, 0.45, 38.94], [-5.42, 6.28, 38.93], [-4.73, 1.58, 38.43], [-1.75, 0.95, 38.43], [-6.8, 2.07, 37.99], [-7.07, 6.08, 37.99], [-0.88, 1.36, 36.52], [-4.91, 0.62, 36.52], [-5.92, 2.48, 36.05], [-7.26, 5.13, 36.05], [-5.42, 6.25, 35.58], [-6.55, 0.44, 35.58], [-6.38, 5.54, 34.11], [-6.12, 1.53, 34.1], [-7.13, 3.38, 33.66], [-8.45, 6.03, 33.68], [-4.89, 0.61, 33.2], [-0.86, 1.33, 33.17], [-7.65, 6.44, 31.5], [-7.33, 2.48, 31.53], [-4.07, 1.06, 31.31], [-1.08, 0.41, 31.27], [-6.05, 1.53, 30.9], [-6.39, 5.45, 31.03]], "relaxed_positions_A": [[-6.89, 4.53, 6.81], [-5.23, 5.76, 8.5], [-1.66, 5.8, 8.48], [-1.73, 0.21, 9.37], [-5.16, 0.32, 9.45], [-6.92, 1.62, 10.15], [-3.42, 1.61, 10.17], [-5.16, 3.8, 10.54], [-1.73, 3.79, 10.49], [-3.44, 6.04, 11.44], [-6.89, 6.06, 11.48], [-6.9, 0.82, 12.29], [-3.44, 0.82, 12.29], [-5.17, 2.07, 13.1], [-1.72, 2.07, 13.11], [-3.45, 4.29, 13.77], [-6.89, 4.29, 13.77], [-1.72, 6.51, 14.43], [-5.17, 6.51, 14.43], [-5.17, 1.24, 15.25], [-1.72, 1.24, 15.25], [-3.45, 2.51, 16.06], [-6.89, 2.51, 16.06], [-1.72, 4.74, 16.72], [-5.17, 4.74, 16.72], [-5.17, 0.41, 17.38], [-1.72, 0.41, 17.38], [-3.45, 1.69, 18.19], [-6.89, 1.69, 18.19], [-1.72, 2.97, 19.0], [-5.17, 2.97, 19.0], [-6.89, 5.19, 19.67], [-3.45, 5.19, 19.67], [-3.45, 0.87, 20.33], [-6.89, 0.87, 20.33], [-1.72, 2.14, 21.14], [-5.17, 2.14, 21.14], [-6.89, 3.42, 21.95], [-3.45, 3.42, 21.95], [-5.17, 5.64, 22.62], [-1.72, 5.64, 22.62], [-1.71, 1.33, 23.28], [-5.17, 1.33, 23.28], [-6.89, 2.59, 24.08], [-3.43, 2.57, 24.09], [-5.15, 3.87, 24.9], [-1.72, 3.89, 24.9], [-3.35, 6.17, 25.63], [-6.94, 6.17, 25.65], [-6.9, 1.82, 26.2], [-3.41, 1.77, 26.22], [-5.16, 3.1, 26.93], [-1.69, 3.22, 26.97], [-3.47, 4.23, 27.77], [-6.82, 4.3, 27.68], [-5.05, 6.35, 28.33], [-2.86, 2.79, 41.17], [-4.27, 5.39, 41.16], [-7.82, 3.9, 40.8], [-4.85, 3.26, 40.8], [-3.0, 4.42, 40.55], [-5.89, 5.1, 40.55], [-4.01, 3.7, 38.91], [-1.14, 2.97, 38.91], [-2.17, 4.83, 38.41], [-6.08, 4.2, 38.41], [-4.24, 5.31, 37.97], [-2.79, 2.78, 37.97], [-5.21, 4.6, 36.5], [-2.35, 3.87, 36.5], [-3.37, 5.73, 36.03], [-2.98, 1.82, 36.03], [-1.14, 2.95, 35.56], [-3.99, 3.68, 35.56], [-2.1, 2.24, 34.07], [-3.55, 4.77, 34.07], [-2.84, 0.07, 33.62], [-4.17, 2.73, 33.64], [-2.34, 3.86, 33.11], [-5.21, 4.58, 33.12], [-3.36, 3.14, 31.51], [-4.78, 5.71, 31.51], [-1.51, 4.27, 31.21], [-5.42, 3.64, 31.24], [-3.52, 4.75, 30.81], [-2.11, 2.17, 30.84], [-7.17, 6.06, 41.17], [-6.86, 2.11, 41.16], [-3.52, 0.63, 40.8], [-0.54, -0.01, 40.8], [-5.58, 1.14, 40.55], [-1.58, 1.83, 40.55], [-6.59, 0.42, 38.91], [-5.45, 6.25, 38.91], [-4.76, 1.55, 38.41], [-1.78, 0.92, 38.41], [-6.83, 2.04, 37.97], [-7.1, 6.05, 37.97], [-0.9, 1.33, 36.5], [-4.94, 0.6, 36.5], [-5.95, 2.46, 36.03], [-7.29, 5.1, 36.03], [-5.44, 6.23, 35.56], [-6.57, 0.41, 35.56], [-6.4, 5.52, 34.08], [-6.15, 1.5, 34.08], [-7.16, 3.35, 33.61], [-8.49, 6.0, 33.65], [-4.93, 0.58, 33.15], [-0.9, 1.3, 33.13], [-7.69, 6.43, 31.52], [-7.37, 2.44, 31.5], [-4.12, 1.02, 31.29], [-1.12, 0.38, 31.26], [-6.1, 1.49, 30.84], [-6.43, 5.44, 30.94]], "largest_force_eV_per_A": 0.061}, "notes_on_the_results": {"warnings": ["Alone, the slab of RbHoO₂ has states deep in its gap, as a face that isn't fully reconstructed does. Its bare levels, the dipole and the work may therefore be far from a real surface's, and so may the line-up where the crystals hardly bond."]}, "run_times": ["structure search with the learned potential PET-MAD and D3 (116 atoms): 218 s on 16 vCPUs (AMD EPYC).", "r²SCAN+rVV10 potentials and edges of a bulk crystal in our DFT code (4 atoms): 5 s on 16 vCPUs (AMD EPYC).", "HSE06 band edges of a bulk crystal in our DFT code (4 atoms): 18 s on 16 vCPUs (AMD EPYC).", "r²SCAN+rVV10 relaxation of a slab in our DFT code, 3 runs (56 to 116 atoms): 73 to 1,076 s each on 16 vCPUs (AMD EPYC, Intel Xeon).", "r²SCAN+rVV10 single point of a slab in our DFT code, 3 runs (56 to 116 atoms): 35 to 515 s each on 16 vCPUs (AMD EPYC)."]}